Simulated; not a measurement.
{"series": "Wet etching by H₃O⁺ (hydrolysis), with 2 further water molecules: Si–NHSiH₃, with OH or F on the centre", "what_changes": "the number of F groups on the centre", "about": "These values are gathered from the members' own records, and the series may have further members that aren't given here. A pair of members is compared in the methods that have both. The methods disagree on it if two put it in opposite orders, each by more than any stated margin, and it's otherwise too close to tell if one is within that margin. Signs are counted likewise. A percentage is null where the mean size is within the margin. Agreement between methods doesn't show that they're right.", "quantities": [{"quantity": "the free-energy barrier at 25 °C, in kJ/mol, as the largest rise from the separate reactants, their complex or an intermediate", "methods_and_checks": ["Each cluster is a free molecule, whose name gives the bond that breaks after a dash, or as atoms 1 and 2 of its SMILES, and one step's rate isn't a film's etch rate. The functionals' values are def2-TZVPD single points by PySCF 2.15.1, in SMD water unless another continuum is named, on B3LYP-D4's structures, which a learned potential proposed, and with B3LYP-D4's vibrations. Any CCSD(T) is Psi4 1.11's DLPNO, with MP2's correction to the basis limit and ωB97M-V's solvation. The separate reactants are the cluster alone, and the etchant with its waters, each at 1 mol/L but for water, which is pure. Every method's barrier is along the path whose top is the lowest found by ωB97M-V, though it may start from a minimum beside that path, and every method's highest free energy is on that same path, which needn't be the lowest by the other methods. These calculations missed their check against measurements. ωB97M-V's barriers are 13 kJ/mol (17%) off on average for molecules in water, and order 49 of 53 clearly different pairs rightly, but its differences are about as far off as the measured ones are large. Against films' etch rates it's 27 kJ/mol (30%) off for Si, Ge and their compounds, and 44 (54%) too low for metals' oxides. It orders only 24 of 35 clear pairs of films rightly, and wrongly makes nitride faster than silica in dilute HF, and Ge slower than Si in H₂O₂.", "Water's own path also runs in such a bath, so a barrier above water's doesn't mean that this etchant slows the step."], "members": [{"member": "Si(OH)₃–NHSiH₃", "note": "Associative.", "ωB97M-V": 34.3, "PBE0-D3(BJ)": 35.9, "r²SCAN-D4": 31.1, "LC-ωPBE-D3(BJ)": 38.0, "CCSD(T)": 38.3, "ωB97M-V in C-PCM": 37.4}, {"member": "SiF₃–NHSiH₃", "note": "Associative.", "ωB97M-V": 53.5, "PBE0-D3(BJ)": 53.1, "r²SCAN-D4": 52.3, "LC-ωPBE-D3(BJ)": 56.6, "CCSD(T)": 55.6, "ωB97M-V in C-PCM": 62.5}], "agreement": {"margin": 4.0, "all methods": {"on_each_member's_sign": {"agree": 2, "disagree": 0}, "on_each_pair's_order": {"agree": 1, "disagree": 0}}, "PBE0-D3(BJ) against ωB97M-V": {"on_each_member's_sign": {"agree": 2, "disagree": 0}, "on_each_pair's_order": {"agree": 1, "disagree": 0}, "mean_difference": 0.6, "mean_absolute_difference_as_percent_of_the_mean_size": 2.3, "mean_absolute_difference_in_changes_between_members_as_percent_of_their_mean_size": 10.4}, "r²SCAN-D4 against ωB97M-V": {"on_each_member's_sign": {"agree": 2, "disagree": 0}, "on_each_pair's_order": {"agree": 1, "disagree": 0}, "mean_difference": -2.2, "mean_absolute_difference_as_percent_of_the_mean_size": 5.0, "mean_absolute_difference_in_changes_between_members_as_percent_of_their_mean_size": 10.4}, "LC-ωPBE-D3(BJ) against ωB97M-V": {"on_each_member's_sign": {"agree": 2, "disagree": 0}, "on_each_pair's_order": {"agree": 1, "disagree": 0}, "mean_difference": 3.4, "mean_absolute_difference_as_percent_of_the_mean_size": 7.7, "mean_absolute_difference_in_changes_between_members_as_percent_of_their_mean_size": 3.1}, "CCSD(T) against ωB97M-V": {"on_each_member's_sign": {"agree": 2, "disagree": 0}, "on_each_pair's_order": {"agree": 1, "disagree": 0}, "mean_difference": 3.05, "mean_absolute_difference_as_percent_of_the_mean_size": 6.9, "mean_absolute_difference_in_changes_between_members_as_percent_of_their_mean_size": 9.9}, "ωB97M-V in C-PCM against ωB97M-V": {"on_each_member's_sign": {"agree": 2, "disagree": 0}, "on_each_pair's_order": {"agree": 1, "disagree": 0}, "mean_difference": 6.05, "mean_absolute_difference_as_percent_of_the_mean_size": 13.8, "mean_absolute_difference_in_changes_between_members_as_percent_of_their_mean_size": 30.7}}}, {"quantity": "the path's highest free energy above the separate reactants at 25 °C, in kJ/mol", "methods_and_checks": ["Each cluster is a free molecule, whose name gives the bond that breaks after a dash, or as atoms 1 and 2 of its SMILES, and one step's rate isn't a film's etch rate. The functionals' values are def2-TZVPD single points by PySCF 2.15.1, in SMD water unless another continuum is named, on B3LYP-D4's structures, which a learned potential proposed, and with B3LYP-D4's vibrations. Any CCSD(T) is Psi4 1.11's DLPNO, with MP2's correction to the basis limit and ωB97M-V's solvation. The separate reactants are the cluster alone, and the etchant with its waters, each at 1 mol/L but for water, which is pure. Every method's barrier is along the path whose top is the lowest found by ωB97M-V, though it may start from a minimum beside that path, and every method's highest free energy is on that same path, which needn't be the lowest by the other methods. These calculations missed their check against measurements. ωB97M-V's barriers are 13 kJ/mol (17%) off on average for molecules in water, and order 49 of 53 clearly different pairs rightly, but its differences are about as far off as the measured ones are large. Against films' etch rates it's 27 kJ/mol (30%) off for Si, Ge and their compounds, and 44 (54%) too low for metals' oxides. It orders only 24 of 35 clear pairs of films rightly, and wrongly makes nitride faster than silica in dilute HF, and Ge slower than Si in H₂O₂.", "Water's own path also runs in such a bath, so a barrier above water's doesn't mean that this etchant slows the step."], "members": [{"member": "Si(OH)₃–NHSiH₃", "ωB97M-V": 34.3, "PBE0-D3(BJ)": 35.9, "r²SCAN-D4": 31.1, "LC-ωPBE-D3(BJ)": 38.0, "CCSD(T)": 38.3, "ωB97M-V in C-PCM": 34.7}, {"member": "SiF₃–NHSiH₃", "ωB97M-V": 53.5, "PBE0-D3(BJ)": 53.1, "r²SCAN-D4": 52.3, "LC-ωPBE-D3(BJ)": 56.6, "CCSD(T)": 55.6, "ωB97M-V in C-PCM": 62.5}], "agreement": {"margin": 4.0, "all methods": {"on_each_member's_sign": {"agree": 2, "disagree": 0}, "on_each_pair's_order": {"agree": 1, "disagree": 0}}, "PBE0-D3(BJ) against ωB97M-V": {"on_each_member's_sign": {"agree": 2, "disagree": 0}, "on_each_pair's_order": {"agree": 1, "disagree": 0}, "mean_difference": 0.6, "mean_absolute_difference_as_percent_of_the_mean_size": 2.3, "mean_absolute_difference_in_changes_between_members_as_percent_of_their_mean_size": 10.4}, "r²SCAN-D4 against ωB97M-V": {"on_each_member's_sign": {"agree": 2, "disagree": 0}, "on_each_pair's_order": {"agree": 1, "disagree": 0}, "mean_difference": -2.2, "mean_absolute_difference_as_percent_of_the_mean_size": 5.0, "mean_absolute_difference_in_changes_between_members_as_percent_of_their_mean_size": 10.4}, "LC-ωPBE-D3(BJ) against ωB97M-V": {"on_each_member's_sign": {"agree": 2, "disagree": 0}, "on_each_pair's_order": {"agree": 1, "disagree": 0}, "mean_difference": 3.4, "mean_absolute_difference_as_percent_of_the_mean_size": 7.7, "mean_absolute_difference_in_changes_between_members_as_percent_of_their_mean_size": 3.1}, "CCSD(T) against ωB97M-V": {"on_each_member's_sign": {"agree": 2, "disagree": 0}, "on_each_pair's_order": {"agree": 1, "disagree": 0}, "mean_difference": 3.05, "mean_absolute_difference_as_percent_of_the_mean_size": 6.9, "mean_absolute_difference_in_changes_between_members_as_percent_of_their_mean_size": 9.9}, "ωB97M-V in C-PCM against ωB97M-V": {"on_each_member's_sign": {"agree": 2, "disagree": 0}, "on_each_pair's_order": {"agree": 1, "disagree": 0}, "mean_difference": 4.7, "mean_absolute_difference_as_percent_of_the_mean_size": 10.7, "mean_absolute_difference_in_changes_between_members_as_percent_of_their_mean_size": 44.8}}}]}